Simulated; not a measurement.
{"title": "Diffusion of Nb through IrSi, as an interstitial", "series": ["Guests in IrSi, between the sites", "Nb in silicides, between the sites"], "method": "Plane-wave PAW DFT in our DFT code, in a neutral periodic cell of the ideal crystal, of fixed size, at 0 K, with no zero-point energy or spin–orbit coupling. The learned potential PET-OMat-S 1.0 proposed starting structures, and gives none of the values. r²SCAN relaxed them with quicker settings: a 2×2×2 k-mesh, a smearing of 0.2 eV, coarser grids, larger cores for a host's late metals, and plane waves that fade out around 390 eV. r²SCAN's energies are single points at those structures, on a 6×6×5 mesh (interpolated from a coarser one) with that cutoff at 570 eV and a search for lower electronic and magnetic states, and are extrapolated from a smearing of 0.1 eV to none. PBEsol, RPBE and optB86b-vdW gave single points on the coarse mesh, with spin only where r²SCAN has moments and with those structures stretched to each one's own lattice, and take r²SCAN's correction for the mesh.", "search": "The potential found 35 forms and tried 105 paths between them. r²SCAN then made 30 relaxations, screened the saddles that could matter by single points, and made 23 climbing-image elastic bands, from bent starts. No saddle's vibrations were calculated. The search lets the guest push out a host atom that stays near, but adds no other defect to the ideal crystal. This is diffusion through the perfect lattice, while in a real film grain boundaries are often much faster.", "definitions": "The migration barrier is the highest saddle of the lowest path found on which the guest can travel without end, over the defect's lowest form. The highest saddle over the guest's own element is the solution energy plus the barrier. The guest comes from body-centred cubic Nb. A relaxation volume is by how much the defect would swell the crystal at a fixed shape (which the bulk modulus also assumes), and directions are on the conventional cell's three axes.", "known_errors": "Interstitials' barriers in compounds haven't been checked against measurements. In tests, a final mesh 1.6 times as dense moved 9 barriers by 0.01 eV on average (0.4% of their size, and 0.03 eV at most), and 21 vacancies' formation energies by 0.03 eV on average (1.4% of their size, and 0.13 eV at most). Cells of twice the size moved 14 barriers by 0.09 eV on average (3.0% of their size, and 0.39 eV at most), and 12 vacancies' formation energies by 0.07 eV on average (2.3% of their size, and 0.29 eV at most). VASP in our DFT code's place moved 7 barriers by 0.01 eV on average (0.3% of their size, and 0.02 eV at most), and 4 vacancies' formation energies by 0.01 eV on average (0.3% of their size, and 0.02 eV at most). The search can miss a lower path or form. Of 53 routes that a test searched again, twice as hard and with other potentials, 4 ended with a saddle or a resting form over 0.1 eV lower, and 2 with one that much higher, by up to 23% of the barrier. ", "host": {"name": "IrSi", "structure": "MnP type", "space_group": "Pnma (62)", "r²SCAN lattice constants, Å": [5.54, 3.259, 6.265], "r²SCAN bulk modulus, GPa": 242, "supercell": "96 sites, at least 11.61 Å from their images", "formation energy, eV per atom": {"r²SCAN": -0.73, "PBEsol": -0.73, "RPBE": -0.66, "optB86b-vdW": -0.65}, "r²SCAN mean Bader charges, e": {"Ir": -1.32, "Si": 1.32}, "r²SCAN chemical potentials, in eV from the pure elements'": {"Ir-rich": {"Ir": 0.0, "Si": -1.46}, "Si-rich": {"Ir": -1.46, "Si": 0.0}}}, "values": {"migration barrier, eV": {"r²SCAN": 1.68, "PBEsol": 1.64, "RPBE": 1.58, "optB86b-vdW": 1.62}, "solution energy, eV": {"r²SCAN": 2.14, "PBEsol": 2.42, "RPBE": 1.95, "optB86b-vdW": 2.02}, "highest saddle over the guest's own element, eV": {"r²SCAN": 3.82, "PBEsol": 4.06, "RPBE": 3.53, "optB86b-vdW": 3.64}, "directions": "That barrier is for travel along [0 1 0] or any equivalent.", "migration barrier in all three dimensions, eV": {"r²SCAN": 2.06, "PBEsol": 2.17, "RPBE": 1.85, "optB86b-vdW": 1.86}, "with the guest never resting on a host atom's site": {"lowest such form over the lowest of all, eV": {"r²SCAN": 0.91, "PBEsol": 0.97, "RPBE": 0.89, "optB86b-vdW": 0.93}, "migration barrier from that form, eV": {"r²SCAN": 0.77, "PBEsol": 0.68, "RPBE": 0.69, "optB86b-vdW": 0.68}}, "agreement": "r²SCAN, PBEsol, RPBE and optB86b-vdW put the migration barrier from 1.58 to 1.68 eV, a spread of 6% of r²SCAN's value."}, "rates": {"about": "Each is log₁₀ of a rate in s⁻¹, as ν exp(−E/kT) with that functional's energy. ν is 2.6 THz, the frequency in a sine-shaped well of the limiting hop's r²SCAN height, length and mass. That leaves out the entropy and the number of equivalent hops, which can add two or more decades, and an error of 0.1 eV is 0.75 decades at 400 °C.", "one interstitial's passages over the highest saddle": {"100 °C": {"r²SCAN": -10.2, "PBEsol": -9.7, "RPBE": -8.9, "optB86b-vdW": -9.4}, "400 °C": {"r²SCAN": -0.1, "PBEsol": 0.2, "RPBE": 0.6, "optB86b-vdW": 0.3}, "800 °C": {"r²SCAN": 4.5, "PBEsol": 4.7, "RPBE": 5.0, "optB86b-vdW": 4.8}}}, "the lowest form, in r²SCAN": {"form": "The guest is on a site of Ir, 0.1 Å from its centre. An atom of Ir (2.6 Å from the guest) lies off the sites, 2.24 Å from an atom of Si.", "guest's nearest atoms' distances, Å": {"Ir": [2.63, 2.69, 2.82, 2.82, 2.88, 3.3, 3.3], "Si": [2.65, 2.67, 2.67, 2.86, 2.86, 2.92]}, "guest's Bader charge, e": 1.54, "guest's Bader volume, Å³": 12.6, "guest's moment, μB": 0.0, "relaxation volume, Å³": 25.5, "atoms around the guest (x y z from it, Å)": "Ir -1.02 0.00 2.42; Si -1.97 0.00 -1.77; Si 1.85 1.73 -0.83; Si 1.86 -1.73 -0.83; Ir 2.62 0.00 0.61; Ir 0.00 -1.47 -2.40; Ir 0.00 1.47 -2.41; Si -1.07 2.09 1.63; Si -1.07 -2.09 1.63; Ir -2.84 0.00 0.49; Si 1.28 0.00 2.62; Ir 0.04 3.30 0.04; Ir 0.04 -3.30 0.04"}, "the highest saddle, in r²SCAN": {"on a hop in which": "the guest moves 1.97 Å", "guest's nearest atoms' distances, Å": {"Ir": [2.42, 2.54, 2.56, 2.56, 2.84, 2.84], "Si": [2.48, 2.71, 2.71]}, "guest's Bader charge, e": 1.48, "guest's Bader volume, Å³": 11.8, "guest's moment, μB": 0.0, "relaxation volume, Å³": 24.4, "atoms around the guest (x y z from it, Å)": "Ir -0.92 0.00 2.24; Si 0.79 0.00 -2.35; Ir 1.95 0.00 1.62; Ir -0.78 1.81 -1.64; Ir -0.78 -1.81 -1.64; Si -1.96 1.69 0.78; Si -1.96 -1.69 0.78; Ir 1.96 1.74 -1.09; Ir 1.96 -1.74 -1.09; Si 0.21 3.28 -0.07; Si 0.21 -3.28 -0.07"}, "path": {"about": "Energies here are r²SCAN's with the quicker settings, over form A, which is the lowest with the final ones. These hops can be repeated without end, and each round advances the guest by 3.26 Å along [0 1 0] on average.", "forms": {"A": {"energy, eV": 0.0, "form": "The guest is on a site of Ir, 0.1 Å from its centre. An atom of Ir (2.6 Å from the guest) lies off the sites, 2.24 Å from an atom of Si."}, "B": {"energy, eV": 0.93, "form": "The guest is on a site of Si, 0.6 Å from its centre. An atom of Si (2.5 Å from the guest) lies off the sites, 2.33 Å from an atom of Si."}, "C": {"energy, eV": 1.21, "form": "The guest lies off the sites, 2.01 Å from the nearest."}, "D": {"energy, eV": 1.15, "form": "The guest lies off the sites, 1.53 Å from the nearest. Empty or shared site: Si (1.5 Å from the guest). An atom of Si (2.7 Å from the guest) lies off the sites, 2.26 Å from an atom of Ir."}, "E": {"energy, eV": 1.41, "form": "The guest is on a site of Si, 0.64 Å from its centre. An atom of Si (2.6 Å from the guest) lies off the sites, 2.33 Å from an atom of Si."}}, "hops": [{"from": "B", "to": "C", "in which": "an atom of Si moves 1.98 Å and the guest moves 1.61 Å", "top, eV": 1.55}, {"from": "C", "to": "D", "in which": "an atom of Si moves 1.3 Å", "top, eV": 1.38}, {"from": "D", "to": "E", "in which": "the guest moves 1.97 Å", "top, eV": 1.67}, {"from": "E", "to": "D", "in which": "the guest moves 1.27 Å", "top, eV": 1.46}, {"from": "D", "to": "C", "in which": "an atom of Si moves 1.3 Å", "top, eV": 1.38}, {"from": "C", "to": "B", "in which": "an atom of Si moves 1.98 Å and the guest moves 1.61 Å", "top, eV": 1.55}]}, "run_times": ["r²SCAN relaxation of the perfect supercell, in our DFT code (96 atoms): 40 s on 16 vCPUs (AMD EPYC).", "r²SCAN single points at the full cutoff, on the fine mesh with a search for lower electronic states, and on the coarse mesh, in our DFT code, 10 runs (96 to 97 atoms): 23 to 37 s each on one H100.", "single points in PBEsol, RPBE, optB86b-vdW, in our DFT code, 2 runs (96 to 97 atoms): 12 to 43 s each on one H100.", "relaxations of a reference crystal or molecule in each functional, in our DFT code, 8 runs (1 to 8 atoms): 7 to 105 s each on 8 vCPUs (AMD EPYC).", "a search for forms and paths with the learned potential PET-OMat-S 1.0, which only proposes structures, 2 runs (97 atoms): 857 to 1,043 s each on 8 vCPUs (AMD EPYC, Intel Xeon).", "a stretch of the search for the lowest path, which is many r²SCAN relaxations and elastic bands, in our DFT code (97 atoms): 933 s on one H100."]}